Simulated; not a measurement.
{"material": "Cmc2₁ Bi₂SiO₅(110) on Pm-3m SrTiO₃(110)", "family": "junctions of semiconductors and insulators", "design": {"substrate": "SrTiO3", "film": "Bi2SiO5", "fit": 1}, "method": "One abrupt interface between two stoichiometric slabs in vacuum, at 0 K, with the film strained to the substrate. Indices are on the axes of each space group's standard setting. Each crystal was relaxed beforehand in r²SCAN+rVV10 in VASP. The learned potential PET-MAD ranked its faces and endings, and with D3 chose the arrangement, and but for magnetic metals and some other magnets set the film's thinning and inner displacements and each slab's far face, which DFT holds as they are. r²SCAN+rVV10 in our DFT code (PAW, 480 eV, dipole correction) relaxed up to 6 Å on each side of the interface, and the same atoms of each slab alone, for up to three pairs of endings. The values are those of the pair with the highest work of separation less the cost of its two cuts, which is the potential's less what the bare slabs gain in DFT. Band edges are those of the unstrained bulk crystals in HSE06, plus any spin–orbit shift, lined up by the atoms' potentials in each slab's middle, and followed to the interface along any field there. The spin–orbit shifts of Bi₂SiO₅ are HSE06's own, on that build. They're how far the whole zone's edges move, against the mean potential, when the coupling is turned on. The spin–orbit shifts of SrTiO₃ are from r²SCAN in VASP.", "check_against_measurements": {"summary": "The valence offsets were compared with published measurements on 103 pairs, whatever face was measured, and the conduction offsets on 40, many of them derived from measured gaps. They were 0.91 and 0.93 eV off (root mean square). Half of the valence offsets were within 0.38 eV, but 19 missed by over 1 eV, and the worst by 3.9 eV. Sorted afterwards, those with a face that is said to be made neutral by a partly filled plane, or with a warning of a field, did no better than predicting no change, and those with a gap of over 6 eV were about 1.2 eV off. The work and the dipole are unchecked. About a fifth of the library was added after this comparison: most of its magnets, ordered alloys and semimetals, every crystal of over 24 atoms, and those with Pr, Nd or a noble gas.", "properties": {"valence offset": {"bar": "missed, with a mean error in a change of 0.92 eV, against a bar of 0.35 and 1.76 for predicting no change", "least_change_taken_as_resolved": "0.95 eV"}, "conduction offset": {"bar": "missed, with a mean error in a change of 0.70 eV, against a bar of 0.35 and 1.42 for predicting no change", "least_change_taken_as_resolved": "0.95 eV"}}}, "known_limit": "Our DFT code often warns that a k-mesh, which is shifted off Γ, lacks the crystal's symmetry. For 107 bulk crystals with that warning, the HSE06 gaps were within 0.1 eV of VASP's. Its effect on the slabs is untested.", "warnings": ["Nothing tests how far the two crystals would react in time, or whether this interface could be grown. Other faces, endings or oxygen contents can give very different values."], "caution": "Some of these results are doubtful; see the notes after them.", "substrate": {"formula": "SrTiO3", "space_group": "Pm-3m", "lattice_lengths_A": [3.902, 3.902, 3.902], "face": "(110)", "cells_in_the_ending": 1, "outer_planes_before_relaxing": "O, SrTiO at 1.4 Å, O₂ at 2.8 Å (the cut goes through a plane of O₂, and leaves it partly filled, with O)", "on_the_relaxed_bare_face": "each element's outermost atom lies at a depth of 0.0 Å for O, 1.0 Å for Ti and 1.0 Å for Sr", "hse06_gap_eV": 3.34, "r2scan_rvv10_gap_without_spin_orbit_coupling_eV": 2.27, "spin_orbit_coupling_included": true, "bare_ionisation_energy_eV": 7.16, "bare_electron_affinity_eV": 3.83}, "film": {"formula": "Bi2SiO5", "space_group": "Cmc2_1", "lattice_lengths_A": [15.134, 5.467, 5.31], "face": "(110)", "cells_in_the_ending": 1, "outer_planes_before_relaxing": "BiO, O₃ at 1.0 Å, Si at 1.4 Å, Bi at 1.7 Å", "on_the_relaxed_bare_face": "each element's outermost atom lies at a depth of 0.0 Å for Bi, 0.5 Å for O and 1.8 Å for Si", "note": "The lattice lengths are the unstrained crystal's, and the bare levels the strained film's.", "hse06_gap_eV": 3.65, "r2scan_rvv10_gap_without_spin_orbit_coupling_eV": 3.26, "spin_orbit_coupling_included": true, "bare_ionisation_energy_eV": 6.03, "bare_electron_affinity_eV": 2.38}, "fit": "1 cell of Bi₂SiO₅(110) on 2 of SrTiO₃(110), with [001] along [1-10], in 43.1 Å² and 134 atoms; the film is strained by +3.9% and −3.0% in the plane and +0.5% along its normal", "values": {"valence_offset_eV": 0.05, "conduction_offset_eV": 0.37, "work_of_separation_J_per_m2": 1.16, "shortest_distance_across_A": 2.1, "interface_dipole_eV": -1.08, "alignment": "between types I and II, as the two valence edges are nearly level"}, "standard_errors": {}, "definitions": {"valence_offset_eV": "The film's valence edge less the substrate's.", "conduction_offset_eV": "The film's conduction edge less the substrate's.", "work_of_separation_J_per_m2": "The energy to part the interface into two relaxed slabs, with the film still strained.", "shortest_distance_across_A": "The shortest distance between an atom of the substrate and one of the film.", "interface_dipole_eV": "How far joining raises the film's levels against the substrate's, from where a common vacuum level puts them."}, "search": ["the learned potential PET-MAD, with D3's dispersion, relaxed 32 placings, and has a work of separation of 1.20 J/m² for this one", "SrTiO₃ ends, before relaxing and in one cell of its face, in O, SrTiO at 1.4 Å, O₂ at 2.8 Å (the cut goes through a plane of O₂, and leaves it partly filled, with O)", "Bi₂SiO₅ ends, before relaxing and in one cell of its face, in BiO, O₃ at 1.0 Å, Si at 1.4 Å, Bi at 1.7 Å"], "other_endings": [], "bonding": "shortest distance across 2.10 Å (Bi–O, the film's atom first); contacts within 1.17 times their covalent radii and 0.7 Å of both atoms' shortest: Bi–O 2.3 per nm² at 2.10 Å, O–Sr 9.3 per nm² at 2.50–2.66 Å", "structure": {"cell_A": [[0.0, 5.518, 0.0], [-7.804, 0.0, 0.0], [0.0, 0.0, 53.76]], "symbols": "O Sr Ti O O O Sr Ti O O O Sr Ti O O O Sr Ti O O O Sr Ti O O O Sr Ti O O O Sr Ti O O O Sr Ti O O O Sr Ti O O O Sr Ti O O O Sr Ti O O O Sr Ti O O O Sr Ti O O O Sr Ti O O Bi O O O O Si Bi O O Bi Si O O O O Bi Bi O O O O Si Bi O O Bi Si O O O O Bi Bi O O O O Si Bi O O Bi Si O O O O Bi Bi O O O O Si Bi O O Bi Si O O O O Bi", "substrate_atoms": 70, "positions_from_the_learned_potential_A": [[-1.95, 4.44, 6.83], [-3.9, 0.07, 7.91], [-1.95, 3.03, 7.86], [-3.9, 2.6, 7.73], [-1.95, 1.2, 9.15], [-1.95, 3.96, 9.41], [-3.9, 2.79, 10.68], [-1.95, 0.07, 10.63], [-3.9, 5.5, 10.64], [-1.95, 4.14, 12.03], [-1.95, 1.38, 12.03], [-3.9, 0.0, 13.41], [-1.95, 2.76, 13.41], [-3.9, 2.76, 13.41], [-1.95, 1.38, 14.79], [-1.95, 4.14, 14.79], [-3.9, 2.76, 16.16], [-1.95, 0.0, 16.16], [-3.9, 0.0, 16.16], [-1.95, 4.14, 17.54], [-1.95, 1.38, 17.54], [-3.9, 0.0, 18.92], [-1.95, 2.76, 18.92], [-3.9, 2.76, 18.92], [-1.93, 1.38, 20.35], [-1.95, 4.12, 20.27], [-3.83, 2.77, 21.57], [-2.03, 0.05, 21.76], [-3.9, 5.49, 21.59], [-1.92, 3.98, 22.94], [-1.93, 1.19, 23.2], [-3.99, 0.19, 25.7], [-1.98, 2.92, 24.39], [-3.92, 2.5, 24.44], [-2.05, 4.07, 25.74], [-5.85, 4.44, 6.83], [-7.8, 0.07, 7.91], [-5.85, 3.03, 7.86], [-7.8, 2.6, 7.73], [-5.85, 1.2, 9.15], [-5.85, 3.96, 9.41], [-7.8, 2.79, 10.68], [-5.85, 0.07, 10.63], [-7.8, 5.5, 10.64], [-5.85, 4.14, 12.03], [-5.85, 1.38, 12.03], [0.0, 0.0, 13.41], [-5.85, 2.76, 13.41], [0.0, 2.76, 13.41], [-5.85, 1.38, 14.79], [-5.85, 4.14, 14.79], [0.0, 2.76, 16.16], [-5.85, 0.0, 16.16], [0.0, 0.0, 16.16], [-5.85, 4.14, 17.54], [-5.85, 1.38, 17.54], [0.0, 0.0, 18.92], [-5.85, 2.76, 18.92], [0.0, 2.76, 18.92], [-5.86, 1.45, 20.42], [-5.85, 4.22, 20.17], [-0.08, 2.77, 21.59], [-5.89, 0.01, 21.68], [-7.78, 5.46, 21.67], [-5.83, 3.77, 22.7], [-5.89, 1.01, 23.32], [-0.09, 0.03, 24.56], [-5.78, 2.76, 24.13], [-0.0, 2.57, 24.5], [-5.91, 4.19, 25.37], [-5.06, 0.0, 46.93], [-3.78, 3.88, 46.43], [-6.68, 4.39, 46.42], [-5.81, 1.16, 45.36], [-1.24, 3.75, 45.32], [-2.81, 3.65, 45.15], [-0.08, 0.13, 45.15], [-3.11, 2.12, 44.53], [-3.32, 4.86, 44.12], [-5.72, 2.93, 43.83], [-3.32, 0.85, 43.45], [-4.73, 1.18, 42.78], [-7.24, 4.71, 43.36], [-7.41, 1.9, 43.12], [-2.13, 0.9, 42.38], [-1.27, 3.12, 42.19], [-6.65, 0.37, 41.62], [-5.56, 3.6, 41.48], [-0.49, 4.68, 40.7], [-0.55, 1.93, 40.56], [-2.99, 3.63, 40.51], [-4.56, 3.5, 40.22], [-2.08, 0.37, 39.92], [-4.82, 2.05, 39.44], [-4.9, 4.81, 39.22], [-7.67, 3.15, 38.75], [-5.19, 0.74, 38.45], [-6.77, 0.83, 38.19], [-1.4, 4.67, 38.11], [-1.45, 1.9, 37.97], [-4.22, 0.88, 37.18], [-3.13, 3.13, 37.0], [-0.61, 0.39, 36.5], [-7.36, 3.6, 36.31], [-2.29, 4.68, 35.53], [-2.35, 1.93, 35.39], [-4.79, 3.63, 35.34], [-6.36, 3.5, 35.06], [-3.88, 0.37, 34.76], [-6.63, 2.05, 34.28], [-6.7, 4.81, 34.05], [-1.67, 3.15, 33.58], [-6.99, 0.74, 33.28], [-0.77, 0.83, 33.02], [-3.2, 4.67, 32.94], [-3.25, 1.9, 32.8], [-6.03, 0.87, 32.0], [-4.88, 3.12, 31.77], [-2.38, 0.36, 31.35], [-1.31, 3.6, 31.25], [-4.07, 4.69, 30.37], [-4.1, 1.95, 30.08], [-6.66, 3.63, 29.97], [-0.46, 3.5, 29.91], [-5.64, 0.34, 29.51], [-0.78, 2.03, 29.16], [-1.0, 4.82, 29.01], [-3.42, 3.02, 28.25], [-1.01, 0.71, 28.1], [-2.48, 0.99, 27.52], [-5.01, 4.61, 27.84], [-5.05, 1.97, 27.33], [-7.61, 0.61, 27.07], [-6.66, 3.38, 27.17]], "relaxed_positions_A": [[-1.95, 4.44, 6.83], [-3.9, 0.07, 7.91], [-1.95, 3.03, 7.86], [-3.9, 2.6, 7.73], [-1.95, 1.2, 9.15], [-1.95, 3.96, 9.41], [-3.9, 2.79, 10.68], [-1.95, 0.07, 10.63], [-3.9, 5.5, 10.64], [-1.95, 4.14, 12.03], [-1.95, 1.38, 12.03], [-3.9, 0.0, 13.41], [-1.95, 2.76, 13.41], [-3.9, 2.76, 13.41], [-1.95, 1.38, 14.79], [-1.95, 4.14, 14.79], [-3.9, 2.76, 16.16], [-1.95, 0.0, 16.16], [-3.9, 0.0, 16.16], [-1.95, 4.14, 17.54], [-1.95, 1.38, 17.54], [-3.9, 0.0, 18.92], [-1.95, 2.76, 18.92], [-3.9, 2.76, 18.92], [-1.94, 1.37, 20.35], [-1.94, 4.11, 20.28], [-3.82, 2.76, 21.59], [-2.02, 0.05, 21.75], [-3.9, 5.49, 21.6], [-1.89, 3.98, 22.97], [-1.94, 1.2, 23.2], [-4.0, 0.18, 25.68], [-1.97, 2.91, 24.4], [-3.92, 2.52, 24.43], [-2.05, 4.07, 25.75], [-5.85, 4.44, 6.83], [-7.8, 0.07, 7.91], [-5.85, 3.03, 7.86], [-7.8, 2.6, 7.73], [-5.85, 1.2, 9.15], [-5.85, 3.96, 9.41], [-7.8, 2.79, 10.68], [-5.85, 0.07, 10.63], [-7.8, 5.5, 10.64], [-5.85, 4.14, 12.03], [-5.85, 1.38, 12.03], [0.0, 0.0, 13.41], [-5.85, 2.76, 13.41], [0.0, 2.76, 13.41], [-5.85, 1.38, 14.79], [-5.85, 4.14, 14.79], [0.0, 2.76, 16.16], [-5.85, 0.0, 16.16], [0.0, 0.0, 16.16], [-5.85, 4.14, 17.54], [-5.85, 1.38, 17.54], [0.0, 0.0, 18.92], [-5.85, 2.76, 18.92], [0.0, 2.76, 18.92], [-5.85, 1.46, 20.42], [-5.86, 4.22, 20.18], [-0.07, 2.75, 21.59], [-5.88, 0.01, 21.68], [-7.78, 5.48, 21.68], [-5.85, 3.76, 22.71], [-5.88, 1.0, 23.34], [-0.09, 0.02, 24.54], [-5.78, 2.76, 24.14], [0.0, 2.55, 24.53], [-5.92, 4.19, 25.36], [-5.07, -0.01, 46.9], [-3.79, 3.87, 46.4], [-6.69, 4.38, 46.39], [-5.82, 1.15, 45.33], [-1.25, 3.74, 45.29], [-2.82, 3.64, 45.12], [-0.09, 0.12, 45.12], [-3.12, 2.11, 44.49], [-3.33, 4.86, 44.09], [-5.73, 2.92, 43.79], [-3.33, 0.84, 43.42], [-4.74, 1.17, 42.74], [-7.25, 4.7, 43.32], [-7.42, 1.89, 43.09], [-2.14, 0.89, 42.35], [-1.28, 3.11, 42.16], [-6.66, 0.36, 41.58], [-5.57, 3.59, 41.44], [-0.5, 4.67, 40.66], [-0.56, 1.92, 40.52], [-3.0, 3.62, 40.48], [-4.57, 3.49, 40.19], [-2.09, 0.36, 39.89], [-4.84, 2.04, 39.41], [-4.91, 4.8, 39.19], [-7.68, 3.14, 38.71], [-5.2, 0.73, 38.42], [-6.78, 0.82, 38.15], [-1.41, 4.66, 38.07], [-1.46, 1.89, 37.94], [-4.23, 0.87, 37.15], [-3.14, 3.12, 36.97], [-0.62, 0.38, 36.47], [-7.37, 3.59, 36.28], [-2.3, 4.67, 35.49], [-2.36, 1.92, 35.36], [-4.8, 3.62, 35.31], [-6.37, 3.49, 35.02], [-3.89, 0.36, 34.72], [-6.64, 2.04, 34.24], [-6.71, 4.8, 34.02], [-1.68, 3.14, 33.55], [-7.0, 0.73, 33.25], [-0.78, 0.82, 32.99], [-3.21, 4.66, 32.91], [-3.26, 1.89, 32.77], [-6.02, 0.86, 31.98], [-4.88, 3.13, 31.74], [-2.4, 0.36, 31.32], [-1.34, 3.59, 31.23], [-4.09, 4.69, 30.35], [-4.11, 1.95, 30.06], [-6.68, 3.63, 29.97], [-0.48, 3.49, 29.89], [-5.66, 0.36, 29.5], [-0.79, 2.03, 29.14], [-1.01, 4.82, 29.0], [-3.44, 3.03, 28.23], [-1.01, 0.71, 28.08], [-2.48, 1.0, 27.48], [-5.02, 4.63, 27.82], [-5.07, 1.99, 27.31], [-7.6, 0.58, 27.06], [-6.68, 3.41, 27.15]], "largest_force_eV_per_A": 0.017}, "notes_on_the_results": {"warnings": ["SrTiO₃'s bare levels, and so the dipole, are those of its partly filled plane, and may be far from a real surface's. So may the line-up, where the crystals hardly bond.", "The joined cell has rearranged, moving an atom of Sr in SrTiO₃ by 1.3 Å, and another search could end elsewhere.", "The comparison with measurements had no search of the whole zone, and took every spin–orbit shift from r²SCAN, so it doesn't test how the edges of Bi₂SiO₅ are found here."]}, "run_times": ["structure search with the learned potential PET-MAD and D3 (134 atoms): 681 s on 16 vCPUs (AMD EPYC).", "r²SCAN+rVV10 potentials and edges of a bulk crystal in our DFT code, 2 runs (5 to 16 atoms): 4 to 6 s each on 16 vCPUs (AMD EPYC).", "HSE06 band edges of a bulk crystal in our DFT code, 2 runs (5 to 16 atoms): 5 to 21 s each on 16 vCPUs (AMD EPYC, Intel Xeon).", "r²SCAN+rVV10 relaxation of a slab in our DFT code, 3 runs (64 to 134 atoms): 56 to 386 s each on 16 vCPUs (AMD EPYC, Intel Xeon).", "r²SCAN+rVV10 single point of a slab in our DFT code, 3 runs (64 to 134 atoms): 34 to 186 s each on 16 vCPUs (AMD EPYC, Intel Xeon).", "HSE06 band edges of SrTiO₃, at listed points and over the zone, in our DFT code (5 atoms): 12 s on 16 vCPUs (Intel Xeon).", "HSE06 band edges of Bi₂SiO₅, at listed points and over the zone, in our DFT code (16 atoms): 19 s on 16 vCPUs (AMD EPYC).", "HSE06 band edges of Bi₂SiO₅ over the zone, without and with spin–orbit coupling, each started from r²SCAN, in our DFT code (16 atoms): 125 s on 16 vCPUs (Intel Xeon)."]}